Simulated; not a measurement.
{"formula": "ZrTiRh2", "space_group": "Cmcm", "property": "Bader charges", "method": {"name": "r²SCAN, with Bader's analysis of the density", "program": "our DFT code", "known_error": "In our tests on over 100 crystals, our DFT code's and VASP's mean charges of an element differed by 0.01 e in the median, and by about 0.3 e at most, in perchlorates, where our DFT code's match a calculation with all the electrons."}, "notes": ["Sites are numbered by element in the order of the structure's list, and are given only where an element's atoms differ by 0.05 e or more.", "A Bader charge is not an oxidation state: in a salt it's usually smaller, and in an alloy it also counts how the atoms share the space.", "Our own script averages the atoms' charges, and gives any maximum of the density on a bond between two like atoms of a non-metal or metalloid to those atoms.", "Electrons between the atoms, as in an electride, count as an atom's unless the density has a maximum there."], "structure": {"cell": {"a": 3.201, "b": 19.056, "c": 4.324}, "sites": [["Zr", "4c", 0, 0.1918, 0.25], ["Ti", "4c", 0, 0.943, 0.25], ["Rh", "4c", 0, 0.3377, 0.25], ["Rh", "4c", 0, 0.5541, 0.25]], "relaxed_in": "r²SCAN", "starting_structure": "a guess, made by putting other elements into another crystal's structure, and relaxing or resizing it with learned potentials"}, "values": {"mean_charges_e": {"Zr": 1.6, "Ti": 1.5, "Rh": -1.55}, "charges_of_unlike_sites_e": {"Rh1": -1.76, "Rh2": -1.35}, "mean_basin_volumes_Å3": {"Zr": 13.9, "Ti": 9.3, "Rh": 21.3}}, "ground_state": {"method": "r²SCAN", "program": "our DFT code", "energy_above_hull_meV_per_atom": 0, "magnetic_order": "none"}, "run_times": {"this_property": ["Our DFT code, r²SCAN single point with Bader charges (8 atoms, 630 k-points): 43 s on 4 vCPUs (AMD EPYC)."]}}